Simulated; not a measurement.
{"material": "P2₁/c La₂SiO₅(100) on Fm-3m HfO₂(110)", "family": "junctions of semiconductors and insulators", "design": {"substrate": "HfO2 Fm-3m", "film": "La2SiO5", "fit": 1}, "method": "One abrupt interface between two stoichiometric slabs in vacuum, at 0 K, with the film strained to the substrate. Indices are on the axes of each space group's standard setting. Each crystal was relaxed beforehand in r²SCAN+rVV10 in VASP. The learned potential PET-MAD ranked its faces and endings, and with D3 chose the arrangement, and but for magnetic metals and some other magnets set the film's thinning and inner displacements and each slab's far face, which DFT holds as they are. r²SCAN+rVV10 in our DFT code (PAW, 480 eV, dipole correction) relaxed up to 6 Å on each side of the interface, and the same atoms of each slab alone, for up to three pairs of endings. The values are those of the pair with the highest work of separation less the cost of its two cuts, which is the potential's less what the bare slabs gain in DFT. Band edges are those of the unstrained bulk crystals in HSE06, plus any spin–orbit shift from r²SCAN in VASP, lined up by the atoms' potentials in each slab's middle, and followed to the interface along any field there.", "check_against_measurements": {"summary": "The valence offsets were compared with published measurements on 103 pairs, whatever face was measured, and the conduction offsets on 40, many of them derived from measured gaps. They were 0.91 and 0.93 eV off (root mean square). Half of the valence offsets were within 0.38 eV, but 19 missed by over 1 eV, and the worst by 3.9 eV. Sorted afterwards, those with a face that is said to be made neutral by a partly filled plane, or with a warning of a field, did no better than predicting no change, and those with a gap of over 6 eV were about 1.2 eV off. The work and the dipole are unchecked. About a fifth of the library was added after this comparison: most of its magnets, ordered alloys and semimetals, every crystal of over 24 atoms, and those with Pr, Nd or a noble gas.", "properties": {"valence offset": {"bar": "missed, with a mean error in a change of 0.92 eV, against a bar of 0.35 and 1.76 for predicting no change", "least_change_taken_as_resolved": "0.95 eV"}, "conduction offset": {"bar": "missed, with a mean error in a change of 0.70 eV, against a bar of 0.35 and 1.42 for predicting no change", "least_change_taken_as_resolved": "0.95 eV"}}}, "known_limit": "Our DFT code often warns that a k-mesh, which is shifted off Γ, lacks the crystal's symmetry. For 107 bulk crystals with that warning, the HSE06 gaps were within 0.1 eV of VASP's. Its effect on the slabs is untested.", "warnings": ["Only those faces of La₂SiO₅ that have small cells were tried, so it may have one of lower energy.", "Nothing tests how far the two crystals would react in time, or whether this interface could be grown. Other faces, endings or oxygen contents can give very different values."], "substrate": {"formula": "HfO2", "space_group": "Fm-3m", "lattice_lengths_A": [5.038, 5.038, 5.038], "face": "(110)", "cells_in_the_ending": 1, "outer_planes_before_relaxing": "HfO₂, HfO₂ at 1.8 Å", "on_the_relaxed_bare_face": "each element's outermost atom lies at a depth of 0.0 Å for O and 0.3 Å for Hf", "hse06_gap_eV": 5.43, "r2scan_rvv10_gap_without_spin_orbit_coupling_eV": 4.29, "spin_orbit_coupling_included": true, "bare_ionisation_energy_eV": 6.61, "bare_electron_affinity_eV": 1.18}, "film": {"formula": "La2SiO5", "space_group": "P2_1/c", "lattice_lengths_A": [9.279, 7.502, 7.012], "face": "(100)", "cells_in_the_ending": 1, "outer_planes_before_relaxing": "La₂O₂, O₂ at 0.4 Å, Si₂O₂ at 1.0 Å, O₄ at 2.6 Å", "on_the_relaxed_bare_face": "each element's outermost atom lies at a depth of 0.0 Å for O, 0.0 Å for La and 0.6 Å for Si", "note": "The lattice lengths are the unstrained crystal's, and the bare levels the strained film's.", "hse06_gap_eV": 6.24, "r2scan_rvv10_gap_without_spin_orbit_coupling_eV": 5.07, "spin_orbit_coupling_included": true, "bare_ionisation_energy_eV": 6.0, "bare_electron_affinity_eV": -0.24}, "fit": "2 cells of La₂SiO₅(100) on 6 of HfO₂(110), with [001] along [1-10], in 107.7 Å² and 390 atoms; the film is strained by +1.6% and +0.7% in the plane and −1.2% along its normal", "values": {"valence_offset_eV": -0.15, "conduction_offset_eV": 0.66, "work_of_separation_J_per_m2": 1.41, "shortest_distance_across_A": 2.06, "interface_dipole_eV": -0.76, "alignment": "between types I and II, as the two valence edges are nearly level"}, "standard_errors": {}, "definitions": {"valence_offset_eV": "The film's valence edge less the substrate's.", "conduction_offset_eV": "The film's conduction edge less the substrate's.", "work_of_separation_J_per_m2": "The energy to part the interface into two relaxed slabs, with the film still strained.", "shortest_distance_across_A": "The shortest distance between an atom of the substrate and one of the film.", "interface_dipole_eV": "How far joining raises the film's levels against the substrate's, from where a common vacuum level puts them."}, "search": ["the learned potential PET-MAD, with D3's dispersion, relaxed 32 placings, and has a work of separation of 1.47 J/m² for this one", "HfO₂ ends, before relaxing and in one cell of its face, in HfO₂, HfO₂ at 1.8 Å", "La₂SiO₅ ends, before relaxing and in one cell of its face, in La₂O₂, O₂ at 0.4 Å, Si₂O₂ at 1.0 Å, O₄ at 2.6 Å"], "other_endings": [], "bonding": "shortest distance across 2.06 Å (O–Hf, the film's atom first); contacts within 1.17 times their covalent radii and 0.7 Å of both atoms' shortest: O–Hf 3.7 per nm² at 2.06–2.14 Å, La–O 7.4 per nm² at 2.48–3.07 Å, La–Hf 1.9 per nm² at 3.20–3.23 Å", "structure": {"cell_A": [[7.125, 0.0, 0.0], [0.0, 15.114, 0.0], [0.0, 0.0, 57.6]], "symbols": "Hf O O Hf O O Hf O O Hf O O Hf O O Hf O O Hf O O Hf O O Hf O O Hf O O Hf O O Hf O O Hf O O Hf O O Hf O O Hf O O Hf O O Hf O O Hf O O Hf O O Hf O O Hf O O Hf O O Hf O O Hf O O Hf O O Hf O O Hf O O Hf O O Hf O O Hf O O Hf O O Hf O O Hf O O Hf O O Hf O O Hf O O Hf O O Hf O O Hf O O Hf O O Hf O O Hf O O Hf O O Hf O O Hf O O Hf O O Hf O O Hf O O Hf O O Hf O O Hf O O Hf O O Hf O O Hf O O Hf O O Hf O O Hf O O Hf O O Hf O O Hf O O Hf O O Hf O O Hf O O Hf O O Hf O O O O La La O O Si Si O O O O O O La La La La O O O O O O Si Si O O La La O O O O La La O O Si Si O O O O O O La La La La O O O O O O Si Si O O La La O O O O La La O O Si Si O O O O O O La La La La O O O O O O Si Si O O La La O O O O La La O O Si Si O O O O O O La La La La O O O O O O Si Si O O La La O O O O La La O O Si Si O O O O O O La La La La O O O O O O Si Si O O La La O O O O La La O O Si Si O O O O O O La La La La O O O O O O Si Si O O La La O O", "substrate_atoms": 198, "positions_from_the_learned_potential_A": [[3.56, 15.11, 7.0], [1.78, 1.21, 6.74], [1.78, 3.82, 6.74], [1.78, 2.52, 8.4], [3.56, 3.76, 8.57], [0.0, 1.26, 8.57], [7.12, 0.0, 10.42], [1.78, 1.26, 10.35], [1.78, 3.78, 10.35], [1.78, 2.52, 12.13], [0.0, 3.78, 12.13], [3.56, 1.26, 12.13], [0.0, 0.0, 13.92], [1.78, 1.26, 13.92], [1.78, 3.78, 13.92], [1.78, 2.52, 15.7], [0.0, 3.78, 15.7], [0.0, 1.26, 15.7], [0.0, 0.0, 17.48], [1.78, 1.26, 17.48], [1.78, 3.78, 17.48], [1.78, 2.52, 19.26], [0.0, 3.78, 19.26], [0.0, 1.26, 19.26], [7.12, 15.11, 20.94], [1.84, 1.44, 21.04], [1.78, 3.97, 21.03], [1.81, 2.45, 22.89], [0.03, 3.56, 22.85], [0.01, 1.1, 22.7], [0.07, 15.04, 24.3], [1.73, 1.21, 24.52], [1.88, 3.81, 24.6], [3.56, 5.03, 7.0], [1.78, 6.25, 6.74], [1.78, 8.86, 6.74], [1.78, 7.55, 8.4], [3.56, 8.8, 8.57], [0.0, 6.3, 8.57], [7.12, 5.04, 10.42], [1.78, 6.3, 10.35], [1.78, 8.82, 10.35], [1.78, 7.56, 12.13], [0.0, 8.82, 12.13], [3.56, 6.3, 12.13], [0.0, 5.04, 13.92], [1.78, 6.3, 13.92], [1.78, 8.82, 13.92], [1.78, 7.56, 15.7], [0.0, 8.82, 15.7], [0.0, 6.3, 15.7], [0.0, 5.04, 17.48], [1.78, 6.3, 17.48], [1.78, 8.82, 17.48], [1.78, 7.56, 19.26], [0.0, 8.82, 19.26], [0.0, 6.3, 19.26], [0.01, 5.1, 20.99], [1.73, 6.51, 21.08], [1.82, 9.02, 21.16], [1.73, 7.52, 23.05], [7.04, 8.64, 22.82], [0.05, 6.11, 22.97], [0.03, 4.79, 24.52], [1.94, 6.25, 24.8], [1.59, 8.88, 24.64], [3.56, 10.07, 7.0], [1.78, 11.29, 6.74], [1.78, 13.9, 6.74], [1.78, 12.59, 8.4], [3.56, 13.84, 8.57], [0.0, 11.34, 8.57], [7.12, 10.08, 10.42], [1.78, 11.34, 10.35], [1.78, 13.86, 10.35], [1.78, 12.59, 12.13], [0.0, 13.85, 12.13], [3.56, 11.34, 12.13], [0.0, 10.08, 13.92], [1.78, 11.34, 13.92], [1.78, 13.85, 13.92], [1.78, 12.59, 15.7], [0.0, 13.85, 15.7], [0.0, 11.34, 15.7], [0.0, 10.08, 17.48], [1.78, 11.34, 17.48], [1.78, 13.85, 17.48], [1.78, 12.59, 19.26], [0.0, 13.85, 19.26], [0.0, 11.34, 19.26], [7.11, 10.08, 21.07], [1.71, 11.54, 21.08], [1.81, 14.04, 21.09], [1.81, 12.48, 22.97], [7.12, 13.66, 22.85], [0.01, 11.18, 22.96], [7.05, 10.07, 24.67], [1.87, 11.39, 24.76], [1.78, 13.9, 24.87], [0.0, 15.11, 7.0], [5.34, 1.21, 6.74], [5.34, 3.82, 6.74], [5.35, 2.52, 8.4], [0.0, 3.76, 8.57], [3.56, 1.26, 8.57], [3.56, 0.0, 10.42], [5.34, 1.26, 10.35], [5.34, 3.78, 10.35], [5.34, 2.52, 12.13], [3.56, 3.78, 12.13], [7.12, 1.26, 12.13], [3.56, 0.0, 13.92], [5.34, 1.26, 13.92], [5.34, 3.78, 13.92], [5.34, 2.52, 15.7], [3.56, 3.78, 15.7], [3.56, 1.26, 15.7], [3.56, 0.0, 17.48], [5.34, 1.26, 17.48], [5.34, 3.78, 17.48], [5.34, 2.52, 19.26], [3.56, 3.78, 19.26], [3.56, 1.26, 19.26], [3.57, 0.04, 20.97], [5.32, 1.45, 21.04], [5.37, 4.0, 21.01], [5.38, 2.41, 22.95], [3.6, 3.57, 22.71], [3.62, 1.1, 22.86], [3.55, 0.03, 24.56], [5.51, 1.2, 24.63], [5.32, 3.78, 24.57], [0.0, 5.03, 7.0], [5.34, 6.25, 6.74], [5.34, 8.86, 6.74], [5.35, 7.55, 8.4], [0.0, 8.8, 8.57], [3.56, 6.3, 8.57], [3.56, 5.04, 10.42], [5.34, 6.3, 10.35], [5.34, 8.82, 10.35], [5.34, 7.56, 12.13], [3.56, 8.82, 12.13], [7.12, 6.3, 12.13], [3.56, 5.04, 13.92], [5.34, 6.3, 13.92], [5.34, 8.82, 13.92], [5.34, 7.56, 15.7], [3.56, 8.82, 15.7], [3.56, 6.3, 15.7], [3.56, 5.04, 17.48], [5.34, 6.3, 17.48], [5.34, 8.82, 17.48], [5.34, 7.56, 19.26], [3.56, 8.82, 19.26], [3.56, 6.3, 19.26], [3.56, 5.05, 20.95], [5.42, 6.52, 21.11], [5.28, 9.02, 21.05], [5.37, 7.49, 23.01], [3.6, 8.57, 23.09], [3.56, 6.13, 22.75], [3.62, 4.9, 24.26], [5.29, 6.24, 24.73], [5.45, 8.77, 24.92], [0.0, 10.07, 7.0], [5.34, 11.29, 6.74], [5.34, 13.9, 6.74], [5.35, 12.59, 8.4], [0.0, 13.84, 8.57], [3.56, 11.34, 8.57], [3.56, 10.08, 10.42], [5.34, 11.34, 10.35], [5.34, 13.86, 10.35], [5.34, 12.59, 12.13], [3.56, 13.85, 12.13], [7.12, 11.34, 12.13], [3.56, 10.08, 13.92], [5.34, 11.34, 13.92], [5.34, 13.85, 13.92], [5.34, 12.59, 15.7], [3.56, 13.85, 15.7], [3.56, 11.34, 15.7], [3.56, 10.08, 17.48], [5.34, 11.34, 17.48], [5.34, 13.85, 17.48], [5.34, 12.59, 19.26], [3.56, 13.85, 19.26], [3.56, 11.34, 19.26], [3.56, 10.13, 20.98], [5.36, 11.55, 21.13], [5.33, 14.05, 21.05], [5.3, 12.5, 23.05], [3.57, 13.66, 23.03], [3.46, 11.11, 22.82], [3.49, 9.95, 24.61], [5.13, 11.27, 24.63], [5.43, 13.92, 24.86], [2.77, 6.2, 50.81], [6.33, 6.57, 50.82], [2.66, 3.86, 50.86], [6.23, 1.36, 50.86], [4.99, 4.09, 50.84], [1.43, 1.13, 50.84], [2.58, 7.7, 50.24], [6.15, 5.08, 50.24], [0.35, 4.08, 50.24], [3.92, 1.14, 50.24], [2.36, 7.46, 48.59], [5.93, 5.32, 48.6], [2.71, 3.61, 48.63], [6.27, 1.61, 48.63], [0.35, 3.55, 47.74], [3.91, 1.68, 47.74], [3.63, 5.53, 47.54], [0.07, 7.26, 47.53], [1.33, 5.44, 46.65], [4.89, 7.34, 46.65], [1.59, 1.74, 46.59], [5.15, 3.48, 46.59], [3.73, 5.04, 45.1], [0.17, 7.75, 45.09], [1.4, 1.29, 45.03], [4.95, 3.94, 45.03], [6.25, 4.77, 44.46], [2.69, 8.01, 44.46], [1.5, 5.66, 44.24], [5.06, 7.12, 44.24], [1.14, 2.54, 44.06], [4.7, 2.69, 44.06], [6.98, 6.47, 42.5], [3.41, 6.32, 42.5], [6.61, 3.34, 42.31], [3.05, 1.89, 42.31], [1.86, 4.23, 42.1], [5.43, 1.0, 42.1], [6.72, 7.72, 41.53], [3.16, 5.07, 41.52], [4.38, 3.97, 41.47], [0.82, 1.25, 41.47], [6.52, 7.31, 39.95], [2.96, 5.48, 39.95], [6.78, 3.53, 39.91], [3.22, 1.7, 39.91], [4.49, 3.55, 39.01], [0.93, 1.67, 39.01], [0.62, 5.45, 38.86], [4.18, 7.33, 38.86], [5.45, 5.48, 37.96], [1.89, 7.31, 37.96], [5.71, 1.7, 37.92], [2.15, 3.53, 37.92], [0.72, 5.04, 36.41], [4.28, 7.75, 36.4], [5.51, 1.29, 36.34], [1.94, 3.94, 36.34], [3.24, 4.77, 35.77], [6.8, 8.01, 35.77], [5.62, 5.66, 35.55], [2.05, 7.12, 35.55], [5.26, 2.54, 35.37], [1.69, 2.69, 35.37], [3.97, 6.47, 33.81], [0.4, 6.32, 33.81], [3.6, 3.34, 33.62], [0.04, 1.89, 33.62], [5.98, 4.23, 33.41], [2.42, 1.0, 33.41], [3.71, 7.72, 32.84], [0.15, 5.07, 32.83], [1.37, 3.97, 32.78], [4.94, 1.25, 32.78], [3.51, 7.32, 31.27], [7.02, 5.57, 31.32], [3.8, 3.55, 31.2], [0.26, 1.66, 31.18], [1.56, 3.41, 30.24], [5.11, 1.79, 30.27], [4.77, 5.52, 30.15], [1.11, 7.35, 30.18], [2.34, 5.47, 29.41], [6.0, 7.37, 29.27], [2.93, 1.29, 29.2], [6.5, 3.94, 29.22], [4.71, 4.95, 27.66], [1.2, 7.8, 27.58], [2.43, 1.4, 27.61], [5.97, 3.89, 27.65], [7.04, 4.75, 26.66], [3.73, 7.55, 27.42], [2.35, 5.35, 27.18], [5.94, 7.33, 26.85], [2.24, 3.0, 27.47], [5.62, 2.33, 27.5], [2.77, 13.76, 50.81], [6.33, 14.13, 50.82], [2.66, 11.42, 50.86], [6.23, 8.92, 50.86], [4.99, 11.64, 50.84], [1.43, 8.69, 50.84], [2.58, 0.14, 50.24], [6.15, 12.63, 50.24], [0.35, 11.64, 50.24], [3.92, 8.7, 50.24], [2.36, 15.02, 48.59], [5.93, 12.88, 48.6], [2.71, 11.16, 48.63], [6.27, 9.17, 48.63], [0.35, 11.1, 47.74], [3.91, 9.24, 47.74], [3.63, 13.08, 47.54], [0.07, 14.81, 47.53], [1.33, 12.99, 46.65], [4.89, 14.9, 46.65], [1.59, 9.3, 46.59], [5.15, 11.04, 46.59], [3.73, 12.59, 45.1], [0.17, 0.19, 45.09], [1.4, 8.85, 45.03], [4.95, 11.49, 45.03], [6.25, 12.33, 44.46], [2.69, 0.45, 44.46], [1.5, 13.22, 44.24], [5.06, 14.67, 44.24], [1.14, 10.1, 44.06], [4.7, 10.25, 44.06], [6.98, 14.02, 42.5], [3.41, 13.87, 42.5], [6.61, 10.9, 42.31], [3.05, 9.44, 42.31], [1.86, 11.79, 42.1], [5.43, 8.55, 42.1], [6.72, 0.16, 41.53], [3.16, 12.62, 41.52], [4.38, 11.53, 41.47], [0.82, 8.81, 41.47], [6.52, 14.86, 39.95], [2.96, 13.03, 39.95], [6.78, 11.08, 39.91], [3.22, 9.26, 39.91], [4.49, 11.11, 39.01], [0.93, 9.23, 39.01], [0.62, 13.01, 38.86], [4.18, 14.89, 38.86], [5.45, 13.03, 37.96], [1.89, 14.86, 37.96], [5.71, 9.25, 37.92], [2.15, 11.08, 37.92], [0.72, 12.59, 36.41], [4.28, 0.19, 36.4], [5.51, 8.85, 36.34], [1.94, 11.49, 36.34], [3.24, 12.33, 35.77], [6.8, 0.45, 35.77], [5.62, 13.22, 35.55], [2.05, 14.67, 35.55], [5.26, 10.1, 35.37], [1.69, 10.25, 35.37], [3.97, 14.02, 33.81], [0.4, 13.87, 33.81], [3.6, 10.9, 33.62], [0.04, 9.44, 33.62], [5.98, 11.79, 33.41], [2.42, 8.55, 33.41], [3.71, 0.16, 32.84], [0.15, 12.62, 32.83], [1.37, 11.53, 32.78], [4.94, 8.81, 32.78], [3.47, 14.78, 31.31], [7.08, 13.03, 31.27], [3.74, 11.06, 31.26], [0.16, 9.26, 31.26], [1.43, 11.07, 30.34], [4.99, 9.27, 30.31], [4.68, 12.98, 30.18], [1.21, 14.8, 30.02], [2.48, 12.9, 29.26], [5.88, 14.89, 29.41], [2.62, 9.25, 29.18], [6.21, 11.08, 29.18], [4.81, 12.54, 27.58], [1.03, 0.55, 27.66], [2.6, 8.69, 27.63], [6.24, 11.72, 27.65], [0.22, 12.92, 27.57], [3.44, 0.46, 26.65], [2.43, 12.54, 26.83], [5.87, 15.1, 27.19], [3.01, 9.97, 26.7], [6.78, 10.53, 26.67]], "relaxed_positions_A": [[3.56, 15.11, 7.0], [1.78, 1.21, 6.74], [1.78, 3.82, 6.74], [1.78, 2.52, 8.4], [3.56, 3.76, 8.57], [0.0, 1.26, 8.57], [7.12, 0.0, 10.42], [1.78, 1.26, 10.35], [1.78, 3.78, 10.35], [1.78, 2.52, 12.13], [0.0, 3.78, 12.13], [3.56, 1.26, 12.13], [0.0, 0.0, 13.92], [1.78, 1.26, 13.92], [1.78, 3.78, 13.92], [1.78, 2.52, 15.7], [0.0, 3.78, 15.7], [0.0, 1.26, 15.7], [0.0, 0.0, 17.48], [1.78, 1.26, 17.48], [1.78, 3.78, 17.48], [1.78, 2.52, 19.26], [0.0, 3.78, 19.26], [0.0, 1.26, 19.26], [7.12, 15.11, 20.95], [1.84, 1.46, 21.04], [1.78, 3.99, 21.02], [1.81, 2.46, 22.9], [0.03, 3.56, 22.83], [0.02, 1.1, 22.7], [0.08, 15.03, 24.3], [1.74, 1.2, 24.51], [1.88, 3.81, 24.58], [3.56, 5.03, 7.0], [1.78, 6.25, 6.74], [1.78, 8.86, 6.74], [1.78, 7.55, 8.4], [3.56, 8.8, 8.57], [0.0, 6.3, 8.57], [7.12, 5.04, 10.42], [1.78, 6.3, 10.35], [1.78, 8.82, 10.35], [1.78, 7.56, 12.13], [0.0, 8.82, 12.13], [3.56, 6.3, 12.13], [0.0, 5.04, 13.92], [1.78, 6.3, 13.92], [1.78, 8.82, 13.92], [1.78, 7.56, 15.7], [0.0, 8.82, 15.7], [0.0, 6.3, 15.7], [0.0, 5.04, 17.48], [1.78, 6.3, 17.48], [1.78, 8.82, 17.48], [1.78, 7.56, 19.26], [0.0, 8.82, 19.26], [0.0, 6.3, 19.26], [0.01, 5.1, 21.01], [1.74, 6.53, 21.08], [1.81, 9.03, 21.12], [1.73, 7.5, 23.07], [7.04, 8.64, 22.8], [0.05, 6.1, 22.96], [0.02, 4.78, 24.51], [1.93, 6.24, 24.8], [1.59, 8.86, 24.62], [3.56, 10.07, 7.0], [1.78, 11.29, 6.74], [1.78, 13.9, 6.74], [1.78, 12.59, 8.4], [3.56, 13.84, 8.57], [0.0, 11.34, 8.57], [7.12, 10.08, 10.42], [1.78, 11.34, 10.35], [1.78, 13.86, 10.35], [1.78, 12.59, 12.13], [0.0, 13.85, 12.13], [3.56, 11.34, 12.13], [0.0, 10.08, 13.92], [1.78, 11.34, 13.92], [1.78, 13.85, 13.92], [1.78, 12.59, 15.7], [0.0, 13.85, 15.7], [0.0, 11.34, 15.7], [0.0, 10.08, 17.48], [1.78, 11.34, 17.48], [1.78, 13.85, 17.48], [1.78, 12.59, 19.26], [0.0, 13.85, 19.26], [0.0, 11.34, 19.26], [7.11, 10.09, 21.08], [1.71, 11.56, 21.08], [1.8, 14.07, 21.05], [1.81, 12.47, 23.01], [7.13, 13.66, 22.83], [0.01, 11.18, 22.97], [7.05, 10.07, 24.68], [1.86, 11.37, 24.77], [1.8, 13.87, 24.82], [0.0, 15.11, 7.0], [5.34, 1.21, 6.74], [5.34, 3.82, 6.74], [5.35, 2.52, 8.4], [0.0, 3.76, 8.57], [3.56, 1.26, 8.57], [3.56, 0.0, 10.42], [5.34, 1.26, 10.35], [5.34, 3.78, 10.35], [5.34, 2.52, 12.13], [3.56, 3.78, 12.13], [7.12, 1.26, 12.13], [3.56, 0.0, 13.92], [5.34, 1.26, 13.92], [5.34, 3.78, 13.92], [5.34, 2.52, 15.7], [3.56, 3.78, 15.7], [3.56, 1.26, 15.7], [3.56, 0.0, 17.48], [5.34, 1.26, 17.48], [5.34, 3.78, 17.48], [5.34, 2.52, 19.26], [3.56, 3.78, 19.26], [3.56, 1.26, 19.26], [3.57, 0.04, 20.98], [5.33, 1.47, 21.04], [5.37, 4.02, 20.99], [5.39, 2.39, 22.96], [3.6, 3.58, 22.7], [3.63, 1.11, 22.86], [3.55, 0.02, 24.55], [5.51, 1.18, 24.63], [5.33, 3.76, 24.56], [0.0, 5.03, 7.0], [5.34, 6.25, 6.74], [5.34, 8.86, 6.74], [5.35, 7.55, 8.4], [0.0, 8.8, 8.57], [3.56, 6.3, 8.57], [3.56, 5.04, 10.42], [5.34, 6.3, 10.35], [5.34, 8.82, 10.35], [5.34, 7.56, 12.13], [3.56, 8.82, 12.13], [7.12, 6.3, 12.13], [3.56, 5.04, 13.92], [5.34, 6.3, 13.92], [5.34, 8.82, 13.92], [5.34, 7.56, 15.7], [3.56, 8.82, 15.7], [3.56, 6.3, 15.7], [3.56, 5.04, 17.48], [5.34, 6.3, 17.48], [5.34, 8.82, 17.48], [5.34, 7.56, 19.26], [3.56, 8.82, 19.26], [3.56, 6.3, 19.26], [3.57, 5.06, 20.96], [5.41, 6.53, 21.11], [5.29, 9.04, 21.03], [5.36, 7.49, 23.03], [3.6, 8.58, 23.06], [3.56, 6.13, 22.76], [3.63, 4.89, 24.27], [5.31, 6.22, 24.72], [5.43, 8.75, 24.89], [0.0, 10.07, 7.0], [5.34, 11.29, 6.74], [5.34, 13.9, 6.74], [5.35, 12.59, 8.4], [0.0, 13.84, 8.57], [3.56, 11.34, 8.57], [3.56, 10.08, 10.42], [5.34, 11.34, 10.35], [5.34, 13.86, 10.35], [5.34, 12.59, 12.13], [3.56, 13.85, 12.13], [7.12, 11.34, 12.13], [3.56, 10.08, 13.92], [5.34, 11.34, 13.92], [5.34, 13.85, 13.92], [5.34, 12.59, 15.7], [3.56, 13.85, 15.7], [3.56, 11.34, 15.7], [3.56, 10.08, 17.48], [5.34, 11.34, 17.48], [5.34, 13.85, 17.48], [5.34, 12.59, 19.26], [3.56, 13.85, 19.26], [3.56, 11.34, 19.26], [3.56, 10.13, 21.0], [5.35, 11.56, 21.13], [5.34, 14.07, 21.03], [5.29, 12.5, 23.07], [3.56, 13.68, 22.97], [3.45, 11.11, 22.84], [3.49, 9.93, 24.62], [5.14, 11.26, 24.63], [5.42, 13.9, 24.82], [2.75, 6.2, 50.85], [6.31, 6.57, 50.86], [2.65, 3.85, 50.89], [6.21, 1.36, 50.89], [4.97, 4.08, 50.88], [1.41, 1.12, 50.88], [2.57, 7.7, 50.27], [6.13, 5.07, 50.28], [0.34, 4.07, 50.27], [3.9, 1.14, 50.28], [2.35, 7.45, 48.63], [5.91, 5.32, 48.63], [2.7, 3.6, 48.66], [6.26, 1.6, 48.66], [0.34, 3.54, 47.78], [3.9, 1.67, 47.78], [3.62, 5.52, 47.58], [0.06, 7.25, 47.57], [1.32, 5.43, 46.69], [4.88, 7.33, 46.68], [1.58, 1.73, 46.62], [5.14, 3.48, 46.62], [3.72, 5.03, 45.13], [0.15, 7.74, 45.12], [1.38, 1.28, 45.07], [4.94, 3.93, 45.07], [6.23, 4.77, 44.5], [2.67, 8.01, 44.49], [1.49, 5.66, 44.28], [5.05, 7.11, 44.28], [1.13, 2.53, 44.1], [4.68, 2.68, 44.09], [6.96, 6.46, 42.54], [3.4, 6.31, 42.53], [6.6, 3.33, 42.35], [3.04, 1.88, 42.35], [1.85, 4.22, 42.13], [5.42, 0.99, 42.14], [6.71, 7.71, 41.56], [3.14, 5.06, 41.56], [4.37, 3.97, 41.5], [0.81, 1.25, 41.5], [6.51, 7.3, 39.99], [2.94, 5.47, 39.99], [6.76, 3.52, 39.95], [3.2, 1.69, 39.94], [4.47, 3.55, 39.04], [0.91, 1.67, 39.04], [0.6, 5.44, 38.9], [4.17, 7.33, 38.89], [5.44, 5.47, 38.0], [1.87, 7.3, 37.99], [5.7, 1.69, 37.95], [2.13, 3.52, 37.95], [0.71, 5.03, 36.44], [4.27, 7.74, 36.43], [5.5, 1.28, 36.38], [1.93, 3.93, 36.38], [3.22, 4.77, 35.81], [6.79, 8.01, 35.8], [5.6, 5.66, 35.59], [2.04, 7.11, 35.59], [5.24, 2.53, 35.41], [1.67, 2.68, 35.4], [3.95, 6.46, 33.85], [0.39, 6.31, 33.84], [3.59, 3.33, 33.66], [0.03, 1.88, 33.66], [5.97, 4.22, 33.44], [2.41, 0.99, 33.45], [3.7, 7.71, 32.87], [0.13, 5.06, 32.87], [1.36, 3.97, 32.81], [4.93, 1.25, 32.81], [3.5, 7.31, 31.3], [7.03, 5.54, 31.34], [3.78, 3.55, 31.2], [0.24, 1.65, 31.18], [1.53, 3.43, 30.31], [5.08, 1.76, 30.33], [4.76, 5.5, 30.18], [1.11, 7.35, 30.21], [2.34, 5.47, 29.43], [5.99, 7.37, 29.29], [2.9, 1.29, 29.19], [6.47, 3.93, 29.22], [4.7, 4.95, 27.63], [1.19, 7.78, 27.58], [2.41, 1.39, 27.6], [5.96, 3.87, 27.65], [7.03, 4.73, 26.65], [3.72, 7.55, 27.41], [2.34, 5.34, 27.2], [5.94, 7.3, 26.89], [2.23, 2.98, 27.42], [5.6, 2.32, 27.47], [2.75, 13.75, 50.85], [6.31, 14.12, 50.86], [2.65, 11.41, 50.89], [6.21, 8.91, 50.89], [4.97, 11.64, 50.88], [1.41, 8.68, 50.88], [2.57, 0.14, 50.27], [6.13, 12.63, 50.28], [0.34, 11.63, 50.27], [3.9, 8.69, 50.28], [2.35, 15.01, 48.63], [5.91, 12.87, 48.63], [2.7, 11.16, 48.66], [6.26, 9.16, 48.66], [0.34, 11.1, 47.78], [3.9, 9.23, 47.78], [3.62, 13.08, 47.58], [0.06, 14.81, 47.57], [1.32, 12.99, 46.69], [4.88, 14.89, 46.68], [1.58, 9.29, 46.62], [5.14, 11.04, 46.62], [3.72, 12.59, 45.13], [0.15, 0.19, 45.12], [1.38, 8.84, 45.07], [4.94, 11.49, 45.07], [6.23, 12.32, 44.5], [2.67, 0.45, 44.49], [1.49, 13.21, 44.28], [5.05, 14.67, 44.28], [1.13, 10.09, 44.1], [4.68, 10.24, 44.09], [6.96, 14.02, 42.54], [3.4, 13.87, 42.53], [6.6, 10.89, 42.35], [3.04, 9.44, 42.35], [1.85, 11.78, 42.13], [5.42, 8.55, 42.14], [6.71, 0.15, 41.56], [3.14, 12.62, 41.56], [4.37, 11.52, 41.5], [0.81, 8.8, 41.5], [6.51, 14.86, 39.99], [2.94, 13.03, 39.99], [6.76, 11.08, 39.95], [3.2, 9.25, 39.94], [4.47, 11.11, 39.04], [0.91, 9.22, 39.04], [0.6, 13.0, 38.9], [4.17, 14.88, 38.89], [5.44, 13.03, 38.0], [1.87, 14.86, 37.99], [5.7, 9.25, 37.95], [2.13, 11.08, 37.95], [0.71, 12.59, 36.44], [4.27, 0.19, 36.43], [5.5, 8.84, 36.38], [1.93, 11.49, 36.38], [3.22, 12.32, 35.81], [6.79, 0.45, 35.8], [5.6, 13.21, 35.59], [2.04, 14.67, 35.59], [5.24, 10.09, 35.41], [1.67, 10.24, 35.4], [3.95, 14.02, 33.85], [0.39, 13.87, 33.84], [3.59, 10.89, 33.66], [0.03, 9.44, 33.66], [5.97, 11.78, 33.44], [2.41, 8.55, 33.45], [3.7, 0.15, 32.87], [0.13, 12.62, 32.87], [1.36, 11.52, 32.81], [4.93, 8.8, 32.81], [3.47, 14.79, 31.33], [7.07, 13.02, 31.29], [3.72, 11.06, 31.26], [0.15, 9.25, 31.26], [1.42, 11.08, 30.39], [4.98, 9.25, 30.36], [4.68, 12.97, 30.2], [1.19, 14.8, 30.05], [2.47, 12.9, 29.27], [5.88, 14.87, 29.42], [2.6, 9.25, 29.19], [6.2, 11.08, 29.19], [4.79, 12.52, 27.57], [1.03, 0.5, 27.62], [2.58, 8.69, 27.64], [6.22, 11.7, 27.65], [0.2, 12.89, 27.53], [3.43, 0.43, 26.64], [2.43, 12.57, 26.87], [5.86, 15.09, 27.2], [2.98, 9.97, 26.7], [6.73, 10.49, 26.68]], "largest_force_eV_per_A": 0.079}, "run_times": ["structure search with the learned potential PET-MAD and D3 (390 atoms): 1,300 s on 16 vCPUs (Intel Xeon).", "r²SCAN+rVV10 potentials and edges of a bulk crystal in our DFT code, 2 runs (3 to 32 atoms): 7 to 19 s each on 16 vCPUs (Intel Xeon).", "HSE06 band edges of a bulk crystal in our DFT code (3 atoms): 8 s on 16 vCPUs (Intel Xeon).", "HSE06 band edges of a bulk crystal in our DFT code (32 atoms): 12 s on 60 vCPUs (AMD EPYC).", "r²SCAN+rVV10 relaxation of a slab in our DFT code, 3 runs (192 to 390 atoms): 213 to 3,160 s each on 16 vCPUs (AMD EPYC).", "r²SCAN+rVV10 single point of a slab in our DFT code (390 atoms): 735 s on 60 vCPUs (Intel Xeon).", "r²SCAN+rVV10 single point of a slab in our DFT code, 2 runs (192 to 198 atoms): 211 to 383 s each on 16 vCPUs (AMD EPYC)."]}